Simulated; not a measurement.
{"series": "Adsorption of the methylaluminium chlorides on AlN(0001), with three F for every four top Al atoms", "what_changes": "the number of Cl", "about": "These values are gathered from the members' own records, and the series may have further members that aren't given here. A pair of members is compared in the methods that have both. The methods disagree on it if two put it in opposite orders, each by more than any stated margin, and it's otherwise too close to tell if one is within that margin. Signs are counted likewise. A percentage is null where the mean size is within the margin. Agreement between methods doesn't show that they're right.", "quantities": [{"quantity": "adsorption energy, in eV", "methods_and_checks": ["Plane-wave PAW DFT, with one adsorbate in a periodic slab's cell. A learned potential proposed the poses, r²SCAN+rVV10 relaxed the best, and the other functionals took its lowest structure, which they relaxed again on metals and left as it was elsewhere, so another form may be lower in them. Each value is for the lowest structure found in which the adsorbate stays whole, counted from the clean slab and the free adsorbate, and is negative for binding. A member that reacted in every start, or in effect in its lowest structure, is missing. Reactions weren't searched for and no barrier was calculated, so a member with no remark on a lower product may be only metastable too. Members can also differ in their cell, as each one's coverage shows, and unlike surfaces in their slab's thickness and in how fully they're ended."], "members": [{"member": "AlMe3", "note": "1.0 per nm²; Al bonded to the surface's F at 1.79 Å, with 6 Al–F bonds of the slab opened; counted from the monomer, though its vapour can be largely dimers; its class is unchecked against measurements", "r²SCAN+rVV10": -3.49, "rev-vdW-DF2": -2.86, "RPBE-D3": -2.95, "HSE06-D3": -3.61, "ωB97M-V": -3.21}, {"member": "AlMe2Cl", "note": "1.0 per nm²; Al bonded to the surface's F at 1.77 Å, with 5 Al–F bonds of the slab opened; counted from the monomer, though its vapour can be largely dimers; the search also met a lower product of a reaction, at -3.95 eV in r²SCAN+rVV10; its class is unchecked against measurements", "r²SCAN+rVV10": -3.38, "rev-vdW-DF2": -2.81, "RPBE-D3": -2.81, "HSE06-D3": -3.51, "ωB97M-V": -3.18}, {"member": "AlCl3", "note": "1.0 per nm²; Cl bonded to the surface's Al at 2.21 Å, with 1 Al–Cl bond much stretched, with 7 Al–F bonds of the slab opened; counted from the monomer, though its vapour can be largely dimers; the search also met a lower product of a reaction, at -3.96 eV in r²SCAN+rVV10; its class is unchecked against measurements; its own record has a doubt", "r²SCAN+rVV10": -3.79, "rev-vdW-DF2": -3.2, "RPBE-D3": -3.12, "HSE06-D3": -3.94, "ωB97M-V": -3.66}], "agreement": {"margin": 0.05, "all methods": {"on_each_member's_sign": {"agree": 3, "disagree": 0}, "on_each_pair's_order": {"agree": 2, "disagree": 0, "too_close_to_tell": 1}}, "rev-vdW-DF2 against r²SCAN+rVV10": {"on_each_member's_sign": {"agree": 3, "disagree": 0}, "on_each_pair's_order": {"agree": 2, "disagree": 0, "too_close_to_tell": 1}, "mean_difference": 0.597, "mean_absolute_difference_as_percent_of_the_mean_size": 16.8, "mean_absolute_difference_in_changes_between_members_as_percent_of_their_mean_size": 14.6}, "RPBE-D3 against r²SCAN+rVV10": {"on_each_member's_sign": {"agree": 3, "disagree": 0}, "on_each_pair's_order": {"agree": 3, "disagree": 0}, "mean_difference": 0.593, "mean_absolute_difference_as_percent_of_the_mean_size": 16.7, "mean_absolute_difference_in_changes_between_members_as_percent_of_their_mean_size": 31.7}, "HSE06-D3 against r²SCAN+rVV10": {"on_each_member's_sign": {"agree": 3, "disagree": 0}, "on_each_pair's_order": {"agree": 3, "disagree": 0}, "mean_difference": -0.133, "mean_absolute_difference_as_percent_of_the_mean_size": 3.8, "mean_absolute_difference_in_changes_between_members_as_percent_of_their_mean_size": 7.3}, "ωB97M-V against r²SCAN+rVV10": {"on_each_member's_sign": {"agree": 3, "disagree": 0}, "on_each_pair's_order": {"agree": 2, "disagree": 0, "too_close_to_tell": 1}, "mean_difference": 0.203, "mean_absolute_difference_as_percent_of_the_mean_size": 5.7, "mean_absolute_difference_in_changes_between_members_as_percent_of_their_mean_size": 36.6}}}]}